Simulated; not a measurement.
{"subject": "Diffusion of the Mo vacancy along the coincidence interface of tetragonal MoSi2(110) with Ru(0001)", "series": ["Vacancies, alone or with a guest, diffusing along the coincidence interface of tetragonal MoSi2(110) with Ru(0001), in which the moving element changes", "Diffusion of the Mo vacancy along interfaces of MoSi2 (C11b), in which the liner or cap changes"], "method": "Plane-wave PAW r²SCAN, at a cutoff of 450 eV, with no spin–orbit coupling, zero-point energy, tunnelling or entropy. The periodic cell has 202 sites and one defect, 11.9 Å from its images. Its size is fixed, as are the atoms at its second interface, 13.5 Å away through the MoSi2 and 8.6 Å on the other side. The perfect crystal's cell has 81 sites, and meshes that are about as dense. The perfect crystal's lowest form was also relaxed in r²SCAN in a cell of 432 sites. That changes its lowest energy by +0.00 eV in r²SCAN, +0.00 eV in PBEsol and +0.00 eV in RPBE, and the segregation energies count from there. The perfect crystal's barriers are still the smaller cell's. A learned potential proposed the defect's forms and the hops between them, some of several atoms at once, from 4.5 Å into the MoSi2, where heights are negative, to 1.0 Å beyond the interface. An optimiser of ours then relaxed on r²SCAN's forces the forms that might be lowest, and the forms and saddles of the lowest routes, aiming at 0.03 eV/Å, on 4 k-points and with a Gaussian smearing of 0.25 eV. Those runs had no spin. Hops in which atoms pass from site to site in a ring round the cell, or that take an antisite about half its width from the rest of the defect, were left out. Each relaxed hop was traced from end to end, in steps that move no atom by more than about 1 Å, so a short one may have no points but its ends and its top. No frequencies were calculated. Each energy is a single point on 21 k-points, with a search for lower electronic states, extrapolated from a smearing of 0.15 eV. There the program solves a few k-points and interpolates to the rest, and the search's trials take a coarser mesh. The other methods are such single points on r²SCAN's deciding structures, on 21 k-points, scaled to their own volume of MoSi2: PBEsol (360 eV, lengths × 0.9978) and RPBE (360 eV, lengths × 1.0101). Lengths, charges and moments are r²SCAN's. A route is a chain of hops that carries the defect on without end, at least partly along the named direction, and its migration barrier is its highest point over that defect's lowest form. Either element could hop into the vacancy, making antisites near it (up to three in the search's starts), so the defect is any such group that lacks one Mo atom, and it travels whole. Routes that need a second vacancy are left out. The clean interface has the crystal's composition, and a strongly bound defect may mean that a real one doesn't. Each migration barrier counts from the lowest state in its own cell, so where the interface binds the mover it can have a higher one than the crystal and still carry more.", "known_errors": "In random cases without a gap, a second search, twice as hard and on another potential, changed the easiest direction's value by 0.03 eV on average (2% of the mean value), and by over 0.1 eV in 4 of 32, and the other direction's by 0.02 eV on average (1% of the mean value), and by over 0.1 eV in 3 of 32. In tests, mostly of metals' grain boundaries, a new search in a cell of about twice the area changed the easiest direction's value by 0.15 eV on average (8% of the mean value), and by over 0.1 eV in 7 of 12, and the other direction's by 0.13 eV on average (6% of the mean value), and by over 0.1 eV in 3 of 11. One ordered boundary or interface at 0 K isn't a real one, which is more disordered and has many routes. In MoSi2 and WSi2 a defect's energy can converge slowly with the cell's size. So a weak binding's sign may differ at a lower coverage. ", "lab_check": "This sort missed its lab check, of activation energies along wires' interfaces. Differences between liners or caps were off by 0.39 eV, or 128% of their measured size. Real liners and caps are often amorphous, and ours are crystals.", "clean_interface": {"method": "r²SCAN", "surface_cells_of_wire_and_partner": [7, 19], "angle_between_their_shortest_lattice_vectors_deg": 4.2, "wire_strain_percent": 0, "partner_principal_strains_percent": [1.6, 1.3], "wire_thickness_A": 13.5, "partner_thickness_A": 8.6, "wire_atoms_in_a_full_layer": 21, "wire_atoms_added_at_the_interface": 0, "wires_outer_layers": [{"atoms": 21, "spacing_from_the_partners_first_layer_A": 2.22}], "pairs_across_the_interface": {"Mo-Ru": {"shortest_A": 2.49, "within_3.6_A": {"pairs_per_nm2": 21.8, "mean_A": 2.98}}, "Si-Ru": {"shortest_A": 2.32, "within_3.08_A": {"pairs_per_nm2": 26.6, "mean_A": 2.64}}}, "work_of_separation_J_m2": 4.24, "work_of_parting_one_layer_within_the_wire_J_m2": 3.73, "found_by": "learned potentials' searches over translations and the number of the wire's formula units, with the lowest forms relaxed in r²SCAN. The orientation and termination were chosen, and the interface was kept sharp."}, "in_the_perfect_crystal": [{"defect": "the Mo vacancy", "searched": {"PET-MAD": {"starts": 284, "forms": 222, "paths": 135}, "r²SCAN": {"forms": 8, "paths": 4, "further_tops_looked_at": 9}}, "forms": [{"form": "A", "emptiest_Mo_site_before_it_was_emptied": {"neighbours_A": {"Si": [2.6, 2.6, 2.6, 2.6, 2.6, 2.6, 2.6, 2.6, 2.62, 2.62], "Mo": [3.2, 3.2, 3.2, 3.2]}, "next_atom_beyond_those_A": 4.14, "Voronoi_volume_A3": 13.3}, "nearest_atom_to_that_site_now_A": 2.54, "over_the_lowest_form_eV": {"r²SCAN": 0.0}}, {"form": "B", "antisites": ["Si on Mo, 2.6 Å from the empty site"], "element_of_the_empty_site": "Si", "emptiest_Si_site_before_it_was_emptied": {"neighbours_A": {"Si": [2.58, 2.63, 2.63, 2.63, 2.63, 3.2, 3.2, 3.2, 3.2], "Mo": [2.6, 2.6, 2.6, 2.6, 2.62]}, "next_atom_beyond_those_A": 4.11, "Voronoi_volume_A3": 13.4}, "nearest_atom_to_that_site_now_A": 2.43, "over_the_lowest_form_eV": {"r²SCAN": 2.74}}, {"form": "C", "antisites": ["Si on Mo, 5.2 Å from the empty site"], "element_of_the_empty_site": "Si", "emptiest_Si_site_before_it_was_emptied": {"neighbours_A": {"Si": [2.58, 2.63, 2.63, 2.63, 2.63, 3.2, 3.2, 3.2, 3.2], "Mo": [2.6, 2.6, 2.6, 2.6, 2.62]}, "next_atom_beyond_those_A": 4.11, "Voronoi_volume_A3": 13.4}, "nearest_atom_to_that_site_now_A": 1.96, "over_the_lowest_form_eV": {"r²SCAN": 2.91}}, {"form": "D", "antisites": ["Si on Mo, 4.1 Å from the empty site"], "element_of_the_empty_site": "Si", "emptiest_Si_site_before_it_was_emptied": {"neighbours_A": {"Si": [2.58, 2.63, 2.63, 2.63, 2.63, 3.2, 3.2, 3.2, 3.2], "Mo": [2.6, 2.6, 2.6, 2.6, 2.62]}, "next_atom_beyond_those_A": 4.11, "Voronoi_volume_A3": 13.4}, "nearest_atom_to_that_site_now_A": 2.43, "over_the_lowest_form_eV": {"r²SCAN": 3.08}}, {"form": "E", "antisites": ["Si on Mo, 5.2 Å from the empty site"], "element_of_the_empty_site": "Si", "emptiest_Si_site_before_it_was_emptied": {"neighbours_A": {"Si": [2.58, 2.63, 2.63, 2.63, 2.63, 3.2, 3.2, 3.2, 3.2], "Mo": [2.6, 2.6, 2.6, 2.6, 2.62]}, "next_atom_beyond_those_A": 4.11, "Voronoi_volume_A3": 13.4}, "nearest_atom_to_that_site_now_A": 2.47, "over_the_lowest_form_eV": {"r²SCAN": 3.1}}, {"form": "F", "antisites": ["Si on Mo, 5.2 Å from the empty site"], "element_of_the_empty_site": "Si", "emptiest_Si_site_before_it_was_emptied": {"neighbours_A": {"Si": [2.58, 2.63, 2.63, 2.63, 2.63, 3.2, 3.2, 3.2, 3.2], "Mo": [2.6, 2.6, 2.6, 2.6, 2.62]}, "next_atom_beyond_those_A": 4.11, "Voronoi_volume_A3": 13.4}, "nearest_atom_to_that_site_now_A": 2.29, "over_the_lowest_form_eV": {"r²SCAN": 3.38}}, {"form": "G", "antisites": ["Si on Mo, 3.2 Å from the empty site"], "atoms_between_sites": ["Mo"], "element_of_the_empty_site": "Mo", "emptiest_Mo_site_before_it_was_emptied": {"neighbours_A": {"Si": [2.6, 2.6, 2.6, 2.6, 2.6, 2.6, 2.6, 2.6, 2.62, 2.62], "Mo": [3.2, 3.2, 3.2, 3.2]}, "next_atom_beyond_those_A": 4.14, "Voronoi_volume_A3": 13.3}, "nearest_atom_to_that_site_now_A": 1.99, "over_the_lowest_form_eV": {"r²SCAN": 4.78}}, {"form": "H", "antisites": ["Si on Mo, 2.6 Å from the empty site", "Si on Mo, 2.6 Å from the empty site"], "atoms_between_sites": ["Mo"], "element_of_the_empty_site": "Si", "emptiest_Si_site_before_it_was_emptied": {"neighbours_A": {"Si": [2.58, 2.63, 2.63, 2.63, 2.63, 3.2, 3.2, 3.2, 3.2], "Mo": [2.6, 2.6, 2.6, 2.6, 2.62]}, "next_atom_beyond_those_A": 4.11, "Voronoi_volume_A3": 13.4}, "nearest_atom_to_that_site_now_A": 2.28, "over_the_lowest_form_eV": {"r²SCAN": 5.22}}], "main_hops": [{"hop": 1, "between_forms": ["H", "G"], "atoms_that_move_A": [["Si", 1.85]], "Si_at_the_top": {"neighbours_A": {"Si": [2.39, 2.46, 2.56, 2.6, 2.83, 2.93, 2.97], "Mo": [2.41, 2.78]}, "next_atom_beyond_those_A": 3.01, "Voronoi_volume_A3": 15.1, "Bader_charge_e": -0.02}, "top": "Its higher end, as no barrier was found between the two.", "top_over_its_two_ends_eV": {"r²SCAN": [0.0, 0.44]}, "top_over_the_lowest_form_eV": {"r²SCAN": 5.22}}, {"hop": 2, "between_forms": ["G", "D"], "atoms_that_move_A": [["Si", 2.34], ["Mo", 2.0]], "Si_at_the_top": {"neighbours_A": {"Mo": [2.56, 2.61, 2.62, 2.63, 2.69], "Si": [2.57, 2.58, 2.6, 2.68, 3.08, 3.1, 3.22, 3.31]}, "next_atom_beyond_those_A": 3.98, "Voronoi_volume_A3": 14.5, "Bader_charge_e": -0.09}, "top_over_its_two_ends_eV": {"r²SCAN": [1.12, 2.83]}, "top_over_the_lowest_form_eV": {"r²SCAN": 5.9}}], "lowest_route_in_any_direction": {"hops_in_a_repeat": 4, "repeat_A": 3.2, "highest_hop": 2, "migration_barrier_eV": {"r²SCAN": 5.9, "PBEsol": 5.62, "RPBE": 5.33}}}], "at_the_interface": [{"defect": "the Mo vacancy", "searched": {"PET-MAD": {"starts": 797, "forms": 319, "paths": 688}, "r²SCAN": {"forms": 43, "paths": 19, "further_tops_looked_at": 13}}, "forms": [{"form": "A", "emptiest_Mo_site_before_it_was_emptied": {"height_A": -1.14, "neighbours_A": {"Ru": [2.49], "Si": [2.56, 2.58, 2.58, 2.6, 2.61, 2.65, 2.66, 2.68]}, "next_atom_beyond_those_A": 3.05, "Voronoi_volume_A3": 13.7}, "nearest_atom_to_that_site_now_A": 2.31, "over_the_lowest_form_eV": {"r²SCAN": 0.0}}, {"form": "B", "emptiest_Mo_site_before_it_was_emptied": {"height_A": -1.15, "neighbours_A": {"Ru": [2.52], "Si": [2.55, 2.57, 2.6, 2.61, 2.61, 2.63, 2.66, 2.72]}, "next_atom_beyond_those_A": 3.0, "Voronoi_volume_A3": 13.7}, "nearest_atom_to_that_site_now_A": 2.33, "over_the_lowest_form_eV": {"r²SCAN": 0.04}}, {"form": "C", "emptiest_Mo_site_before_it_was_emptied": {"height_A": -1.16, "neighbours_A": {"Si": [2.52, 2.57, 2.57, 2.57, 2.62, 2.63, 2.64, 2.67], "Ru": [2.65, 2.77]}, "next_atom_beyond_those_A": 3.1, "Voronoi_volume_A3": 13.5}, "nearest_atom_to_that_site_now_A": 2.27, "over_the_lowest_form_eV": {"r²SCAN": 0.25}}, {"form": "D", "emptiest_Mo_site_before_it_was_emptied": {"height_A": -1.15, "neighbours_A": {"Si": [2.56, 2.57, 2.58, 2.58, 2.59, 2.62, 2.64, 2.74], "Ru": [2.61, 2.82, 3.03], "Mo": [3.16, 3.19]}, "next_atom_beyond_those_A": 3.41, "Voronoi_volume_A3": 13.6}, "nearest_atom_to_that_site_now_A": 2.42, "over_the_lowest_form_eV": {"r²SCAN": 0.4}}, {"form": "E", "emptiest_Mo_site_before_it_was_emptied": {"height_A": -1.2, "neighbours_A": {"Si": [2.5, 2.5, 2.53, 2.55, 2.56, 2.67, 2.67, 2.68], "Ru": [2.79, 2.8, 2.83], "Mo": [3.15, 3.16]}, "next_atom_beyond_those_A": 3.91, "Voronoi_volume_A3": 13.2}, "nearest_atom_to_that_site_now_A": 1.98, "over_the_lowest_form_eV": {"r²SCAN": 0.4}}, {"form": "F", "emptiest_Mo_site_before_it_was_emptied": {"height_A": -1.15, "neighbours_A": {"Si": [2.56, 2.57, 2.58, 2.58, 2.59, 2.62, 2.64, 2.74], "Ru": [2.61, 2.82, 3.03], "Mo": [3.16, 3.19]}, "next_atom_beyond_those_A": 3.41, "Voronoi_volume_A3": 13.6}, "nearest_atom_to_that_site_now_A": 1.5, "host_atoms_well_off_their_sites": 1, "over_the_lowest_form_eV": {"r²SCAN": 0.56}}, {"form": "G", "atoms_between_sites": ["Si"], "element_of_the_empty_site": "Si", "emptiest_Si_site_before_it_was_emptied": {"height_A": -1.08, "neighbours_A": {"Ru": [2.39, 2.79, 2.81], "Mo": [2.57, 2.6, 2.65, 2.66], "Si": [2.6, 2.61, 2.65, 2.72]}, "next_atom_beyond_those_A": 3.19, "Voronoi_volume_A3": 13.3}, "nearest_atom_to_that_site_now_A": 1.47, "host_atoms_well_off_their_sites": 1, "over_the_lowest_form_eV": {"r²SCAN": 0.73}}, {"form": "H", "atoms_between_sites": ["Si"], "element_of_the_empty_site": "Si", "emptiest_Si_site_before_it_was_emptied": {"height_A": -1.08, "neighbours_A": {"Ru": [2.39, 2.79, 2.81], "Mo": [2.57, 2.6, 2.65, 2.66], "Si": [2.6, 2.61, 2.65, 2.72]}, "next_atom_beyond_those_A": 3.19, "Voronoi_volume_A3": 13.3}, "nearest_atom_to_that_site_now_A": 1.85, "over_the_lowest_form_eV": {"r²SCAN": 0.91}}, {"form": "I", "antisites": ["Mo on Si, 2.6 Å from the empty site", "Si on Mo, 4.5 Å from the empty site"], "element_of_the_empty_site": "Mo", "emptiest_Mo_site_before_it_was_emptied": {"height_A": -1.15, "neighbours_A": {"Ru": [2.52], "Si": [2.55, 2.57, 2.6, 2.61, 2.61, 2.63, 2.66, 2.72]}, "next_atom_beyond_those_A": 3.0, "Voronoi_volume_A3": 13.7}, "nearest_atom_to_that_site_now_A": 2.23, "over_the_lowest_form_eV": {"r²SCAN": 2.32}}, {"form": "J", "antisites": ["Si on Mo, 4.5 Å from the empty site"], "atoms_between_sites": ["Mo"], "element_of_the_empty_site": "Mo", "emptiest_Mo_site_before_it_was_emptied": {"height_A": -1.16, "neighbours_A": {"Si": [2.52, 2.57, 2.57, 2.57, 2.62, 2.63, 2.64, 2.67], "Ru": [2.65, 2.77]}, "next_atom_beyond_those_A": 3.1, "Voronoi_volume_A3": 13.5}, "nearest_atom_to_that_site_now_A": 2.16, "over_the_lowest_form_eV": {"r²SCAN": 2.54}}, {"form": "K", "antisites": ["Mo on Si, 2.6 Å from the empty site", "Si on Mo, 4.6 Å from the empty site"], "element_of_the_empty_site": "Mo", "emptiest_Mo_site_before_it_was_emptied": {"height_A": -1.14, "neighbours_A": {"Ru": [2.49], "Si": [2.56, 2.58, 2.58, 2.6, 2.61, 2.65, 2.66, 2.68]}, "next_atom_beyond_those_A": 3.05, "Voronoi_volume_A3": 13.7}, "nearest_atom_to_that_site_now_A": 2.29, "over_the_lowest_form_eV": {"r²SCAN": 2.57}}, {"form": "L", "antisites": ["Mo on Si, 2.6 Å from the empty site", "Si on Mo, 4.5 Å from the empty site"], "element_of_the_empty_site": "Mo", "emptiest_Mo_site_before_it_was_emptied": {"height_A": -1.14, "neighbours_A": {"Ru": [2.49], "Si": [2.56, 2.58, 2.58, 2.6, 2.61, 2.65, 2.66, 2.68]}, "next_atom_beyond_those_A": 3.05, "Voronoi_volume_A3": 13.7}, "nearest_atom_to_that_site_now_A": 1.86, "over_the_lowest_form_eV": {"r²SCAN": 2.76}}, {"form": "M", "emptiest_Mo_site_before_it_was_emptied": {"height_A": -1.16, "neighbours_A": {"Si": [2.52, 2.57, 2.57, 2.57, 2.62, 2.63, 2.64, 2.67], "Ru": [2.65, 2.77]}, "next_atom_beyond_those_A": 3.1, "Voronoi_volume_A3": 13.5}, "nearest_atom_to_that_site_now_A": 2.1, "over_the_lowest_form_eV": {"r²SCAN": 2.88}}, {"form": "N", "emptiest_Mo_site_before_it_was_emptied": {"height_A": -1.15, "neighbours_A": {"Ru": [2.52], "Si": [2.55, 2.57, 2.6, 2.61, 2.61, 2.63, 2.66, 2.72]}, "next_atom_beyond_those_A": 3.0, "Voronoi_volume_A3": 13.7}, "nearest_atom_to_that_site_now_A": 2.14, "over_the_lowest_form_eV": {"r²SCAN": 3.11}}], "main_hops": [{"hop": 1, "between_forms": ["K", "C"], "atoms_that_move_A": [["Si", 2.82], ["Mo", 2.6]], "Si_at_the_top": {"height_A": -0.79, "neighbours_A": {"Ru": [2.31, 2.46, 2.51], "Si": [2.38, 2.46, 2.61, 2.82], "Mo": [2.92]}, "next_atom_beyond_those_A": 3.11, "Voronoi_volume_A3": 14.3, "Bader_charge_e": 0.35}, "top_over_its_two_ends_eV": {"r²SCAN": [0.62, 2.94]}, "top_over_the_lowest_form_eV": {"r²SCAN": 3.19}}, {"hop": 2, "between_forms": ["C", "N"], "atoms_that_move_A": [["Mo", 2.14], ["Si", 2.0]], "Mo_at_the_top": {"height_A": -1.12, "neighbours_A": {"Si": [2.36, 2.6, 2.6, 2.74, 2.81], "Ru": [2.56, 2.74, 3.02], "Mo": [2.77, 2.92]}, "next_atom_beyond_those_A": 3.47, "Voronoi_volume_A3": 15.8, "Bader_charge_e": 0.36}, "top_over_its_two_ends_eV": {"r²SCAN": [3.0, 0.14]}, "top_over_the_lowest_form_eV": {"r²SCAN": 3.25}}, {"hop": 3, "between_forms": ["J", "M"], "atoms_that_move_A": [["Mo", 1.6], ["Si", 1.39]], "Mo_at_the_top": {"height_A": -1.01, "neighbours_A": {"Ru": [2.33, 3.02, 3.03], "Si": [2.52, 2.61, 2.7, 2.77, 2.82, 2.97], "Mo": [2.61, 2.73]}, "next_atom_beyond_those_A": 3.47, "Voronoi_volume_A3": 14.9, "Bader_charge_e": 0.54}, "top_over_its_two_ends_eV": {"r²SCAN": [0.73, 0.39]}, "top_over_the_lowest_form_eV": {"r²SCAN": 3.27}}, {"hop": 4, "between_forms": ["L", "I"], "atoms_that_move_A": [["Si", 2.9], ["Si", 2.87]], "Si_at_the_top": {"height_A": -1.14, "neighbours_A": {"Ru": [2.3, 2.7], "Si": [2.45, 2.52, 2.64], "Mo": [2.46, 2.69]}, "next_atom_beyond_those_A": 3.0, "Voronoi_volume_A3": 14.4, "Bader_charge_e": 0.26}, "top_over_its_two_ends_eV": {"r²SCAN": [0.6, 1.04]}, "top_over_the_lowest_form_eV": {"r²SCAN": 3.37}}], "lowest_route_along_[-111]": {"hops_in_a_repeat": 15, "repeat_A": {"[-111]": 2.23, "the normal to [-111]": 11.76}, "highest_hop": 4, "migration_barrier_eV": {"r²SCAN": 3.37, "PBEsol": 3.28, "RPBE": 3.05}}, "lowest_route_along_the_normal_to_[-111]": {"hops_in_a_repeat": 15, "repeat_A": {"[-111]": 2.23, "the normal to [-111]": 11.76}, "highest_hop": 4, "migration_barrier_eV": {"r²SCAN": 3.37, "PBEsol": 3.28, "RPBE": 3.05}}}], "result": {"in the perfect crystal": {"migration_barrier_eV": {"r²SCAN": 5.9, "PBEsol": 5.62, "RPBE": 5.33}}, "along [-111]": {"migration_barrier_eV": {"r²SCAN": 3.37, "PBEsol": 3.28, "RPBE": 3.05}}, "along the normal to [-111]": {"migration_barrier_eV": {"r²SCAN": 3.37, "PBEsol": 3.28, "RPBE": 3.05}}, "segregation_energy_eV_negative_if_bound": {"r²SCAN": -1.74, "PBEsol": -1.53, "RPBE": -1.53}, "easiest_top_over_the_lowest_state_in_the_perfect_crystal_eV": {"r²SCAN": 1.63, "PBEsol": 1.75, "RPBE": 1.53}, "easiest_direction_less_the_perfect_crystal_eV": {"r²SCAN": -2.54, "PBEsol": -2.34, "RPBE": -2.28}, "agreement": "The methods agree on the sign. In r²SCAN, PBEsol and RPBE the migration barrier is lower along the interface. They span 0.26 eV, or 10% of the largest.", "with_the_segregation_energy_counted": {"about": "That difference plus the segregation energy is the change in the activation energy of the flux that this defect carries, while it's dilute and in equilibrium with the perfect crystal. A strongly bound one soon fills its sites, and then gains less. Another defect may carry more.", "easiest_direction_less_the_perfect_crystal_eV": {"r²SCAN": -4.27, "PBEsol": -3.87, "RPBE": -3.8}, "agreement": "The methods agree on the sign. In r²SCAN, PBEsol and RPBE that flux has a lower activation energy along the interface. They span 0.47 eV, or 11% of the largest."}, "log10_rates": {"about": "The common logarithm of (kT/h) exp(−E/kT), per second, with that migration barrier as E. The prefactor is assumed, and entropies and correlation are left out, so it may be off by a few powers of ten. It's for a defect that is already there.", "at_100_C": {"easiest direction": {"r²SCAN": -32.6, "PBEsol": -31.4, "RPBE": -28.3, "spread": 4.3}, "perfect crystal": {"r²SCAN": -66.8, "PBEsol": -63.0, "RPBE": -59.1, "spread": 7.7}}, "at_400_C": {"easiest direction": {"r²SCAN": -12.1, "PBEsol": -11.4, "RPBE": -9.7, "spread": 2.4}, "perfect crystal": {"r²SCAN": -31.0, "PBEsol": -28.9, "RPBE": -26.8, "spread": 4.2}}}}, "structures": {"of": "the Mo vacancy, at the interface, relaxed in r²SCAN", "cell_A": [[11.2827, 3.9183, 0.0], [2.2264, 11.755, 0.0], [-0.1415, 0.4858, 22.0889]], "interface_at_z_A": 11.04, "symbols": "Si Si Si Si Si Si Si Si Si Si Si Si Si Si Ru Ru Ru Ru Ru Ru Ru Ru Ru Ru Ru Ru Ru Ru Ru Ru Ru Ru Ru Mo Mo Mo Mo Mo Mo Mo Si Si Si Si Si Si Si Si Si Si Si Si Si Si Si Si Si Si Si Si Si Si Si Si Si Si Si Si Si Si Si Si Si Si Si Si Si Si Si Si Si Si Si Si Si Si Si Si Si Si Si Si Si Si Si Si Si Si Si Si Si Si Si Si Si Si Si Si Si Si Ru Ru Ru Ru Ru Ru Ru Ru Ru Ru Ru Ru Ru Ru Ru Ru Ru Ru Ru Ru Ru Ru Ru Ru Ru Ru Ru Ru Ru Ru Ru Ru Ru Ru Ru Ru Ru Ru Ru Ru Ru Ru Ru Ru Ru Ru Ru Ru Ru Ru Ru Ru Ru Ru Ru Ru Ru Mo Mo Mo Mo Mo Mo Mo Mo Mo Mo Mo Mo Mo Mo Mo Mo Mo Mo Mo Mo Mo Mo Mo Mo Mo Mo Mo Mo Mo Mo Mo Mo Mo Mo", "lowest_form_A": [[4.72, 12.71, 20.68], [0.22, 2.16, 20.59], [4.75, 4.82, 20.56], [2.54, 6.05, 20.6], [9.34, 4.8, 20.55], [7.06, 5.98, 20.79], [7.12, 8.63, 20.69], [4.74, 10.0, 20.6], [11.5, 8.68, 20.88], [9.27, 10.03, 20.61], [9.26, 12.56, 20.56], [4.84, 2.19, 20.78], [2.46, 8.65, 20.67], [11.45, 14.01, 20.78], [3.4, 9.28, 18.56], [11.99, 13.38, 18.61], [1.87, 7.05, 18.46], [3.05, 4.6, 18.41], [10.33, 11.2, 18.42], [11.6, 8.72, 18.48], [1.46, 2.29, 18.46], [7.72, 11.38, 18.33], [8.82, 8.96, 18.47], [10.04, 6.39, 18.44], [2.12, 11.88, 18.35], [6.13, 9.22, 18.63], [7.29, 6.72, 18.57], [8.41, 4.15, 18.4], [4.52, 6.76, 18.34], [5.79, 4.34, 18.43], [9.2, 13.72, 18.43], [4.15, 2.09, 18.53], [4.85, 11.59, 18.59], [2.5, 11.25, 20.72], [2.5, 3.48, 20.75], [7.04, 3.48, 20.78], [4.81, 7.43, 20.72], [9.29, 7.38, 20.77], [6.96, 11.34, 20.73], [11.53, 11.27, 20.73], [6.02, 10.18, 0.85], [3.75, 11.48, 0.85], [6.07, 2.36, 0.9], [3.78, 3.65, 0.87], [12.81, 14.1, 0.88], [8.31, 3.65, 0.87], [8.31, 6.26, 0.89], [6.04, 7.57, 0.87], [1.53, 2.35, 0.88], [10.52, 7.56, 0.93], [10.55, 10.18, 0.87], [8.26, 11.49, 0.85], [3.8, 6.27, 0.84], [1.51, 7.56, 0.87], [7.17, 8.25, 3.14], [4.89, 9.53, 3.13], [9.42, 12.16, 3.14], [7.13, 13.46, 3.14], [2.66, 8.24, 3.13], [11.65, 13.45, 3.13], [9.45, 4.32, 3.14], [7.16, 5.62, 3.14], [4.9, 12.16, 3.14], [0.39, 1.7, 3.14], [11.7, 8.25, 3.16], [9.4, 9.54, 3.14], [4.92, 4.33, 3.15], [2.64, 5.62, 3.16], [8.32, 6.3, 5.42], [6.02, 7.58, 5.4], [10.56, 10.21, 5.41], [8.26, 11.51, 5.41], [3.78, 6.29, 5.43], [1.51, 7.58, 5.41], [12.81, 14.13, 5.4], [8.3, 3.67, 5.41], [6.04, 10.22, 5.4], [3.75, 11.51, 5.41], [1.54, 2.39, 5.43], [10.55, 7.59, 5.45], [6.06, 2.38, 5.42], [3.77, 3.68, 5.42], [9.45, 4.34, 7.7], [7.18, 5.64, 7.68], [11.72, 8.29, 7.73], [9.4, 9.58, 7.68], [4.92, 4.35, 7.69], [2.61, 5.63, 7.82], [2.64, 8.26, 7.67], [11.64, 13.48, 7.64], [7.18, 8.28, 7.63], [4.9, 9.57, 7.66], [4.9, 12.19, 7.69], [0.42, 1.74, 7.72], [9.4, 12.18, 7.67], [7.13, 13.49, 7.67], [12.73, 14.12, 9.84], [8.32, 3.73, 10.09], [1.55, 2.45, 10.07], [10.38, 7.67, 10.08], [8.35, 14.06, 9.83], [3.82, 3.72, 10.01], [3.81, 6.38, 10.07], [1.56, 7.52, 10.01], [8.29, 6.25, 10.01], [6.06, 7.66, 9.76], [6.05, 10.25, 10.06], [3.8, 11.45, 9.91], [10.5, 10.35, 9.89], [8.22, 11.51, 10.04], [2.11, 10.21, 12.11], [10.59, 14.27, 12.2], [11.75, 11.85, 12.13], [1.72, 5.49, 12.12], [9.13, 12.09, 12.21], [10.24, 9.5, 12.05], [11.46, 7.03, 12.02], [6.36, 12.17, 12.27], [7.49, 9.83, 12.2], [8.73, 7.26, 12.15], [9.84, 4.82, 12.29], [4.81, 10.0, 12.19], [5.96, 7.48, 12.15], [7.22, 5.03, 12.22], [3.22, 7.71, 12.19], [4.38, 5.24, 12.13], [5.58, 2.83, 12.03], [2.9, 2.98, 12.09], [3.62, 12.47, 12.04], [3.36, 9.3, 14.28], [11.95, 13.42, 14.24], [1.81, 7.01, 14.26], [2.97, 4.54, 14.23], [10.38, 11.1, 14.23], [11.58, 8.68, 14.19], [1.48, 2.29, 14.26], [7.65, 11.36, 14.33], [8.82, 8.89, 14.28], [10.04, 6.44, 14.26], [2.18, 11.78, 14.24], [6.08, 9.09, 14.26], [7.29, 6.64, 14.26], [8.46, 4.13, 14.35], [4.55, 6.82, 14.24], [5.77, 4.35, 14.27], [9.14, 13.68, 14.25], [4.2, 2.08, 14.25], [4.89, 11.58, 14.28], [2.07, 10.21, 16.38], [10.64, 14.28, 16.37], [11.79, 11.85, 16.32], [1.7, 5.47, 16.37], [9.1, 12.09, 16.28], [10.26, 9.57, 16.37], [11.46, 7.12, 16.37], [6.31, 12.26, 16.38], [7.5, 9.76, 16.37], [8.72, 7.32, 16.35], [9.9, 4.86, 16.3], [4.79, 10.0, 16.37], [5.98, 7.54, 16.39], [7.16, 5.11, 16.39], [3.25, 7.75, 16.34], [4.43, 5.22, 16.27], [5.6, 2.77, 16.37], [2.89, 2.99, 16.34], [3.6, 12.47, 16.35], [3.78, 8.87, 0.87], [6.01, 12.8, 0.88], [10.54, 12.78, 0.89], [6.04, 4.96, 0.9], [10.57, 4.95, 0.9], [8.28, 8.89, 0.88], [1.54, 4.96, 0.89], [4.91, 6.93, 3.15], [7.15, 10.85, 3.14], [11.67, 10.85, 3.15], [7.18, 3.01, 3.15], [2.64, 10.84, 3.15], [9.42, 6.93, 3.16], [2.66, 3.01, 3.15], [6.04, 4.99, 5.41], [8.29, 8.9, 5.4], [1.52, 4.98, 5.42], [10.54, 12.81, 5.4], [3.78, 8.9, 5.4], [10.56, 4.99, 5.42], [6.01, 12.84, 5.41], [7.18, 3.06, 7.65], [9.47, 6.97, 7.73], [2.65, 3.06, 7.71], [11.68, 10.86, 7.68], [4.88, 6.94, 7.68], [2.65, 10.87, 7.66], [7.14, 10.88, 7.64], [10.52, 12.83, 9.84], [10.61, 4.95, 9.9], [6.03, 12.88, 9.9], [6.06, 5.02, 9.9], [3.78, 8.94, 9.87], [8.25, 8.94, 9.86]], "top_of_the_easiest_route_A": [[4.72, 12.71, 20.68], [0.22, 2.16, 20.59], [4.75, 4.82, 20.56], [2.54, 6.05, 20.6], [9.34, 4.8, 20.55], [7.06, 5.98, 20.79], [7.12, 8.63, 20.69], [4.74, 10.0, 20.6], [11.5, 8.68, 20.88], [9.27, 10.03, 20.61], [9.26, 12.56, 20.56], [4.84, 2.19, 20.78], [2.46, 8.65, 20.67], [11.45, 14.01, 20.78], [3.4, 9.28, 18.56], [11.99, 13.38, 18.61], [1.87, 7.05, 18.46], [3.05, 4.6, 18.41], [10.33, 11.2, 18.42], [11.6, 8.72, 18.48], [1.46, 2.29, 18.46], [7.72, 11.38, 18.33], [8.82, 8.96, 18.47], [10.04, 6.39, 18.44], [2.12, 11.88, 18.35], [6.13, 9.22, 18.63], [7.29, 6.72, 18.57], [8.41, 4.15, 18.4], [4.52, 6.76, 18.34], [5.79, 4.34, 18.43], [9.2, 13.72, 18.43], [4.15, 2.09, 18.53], [4.85, 11.59, 18.59], [2.5, 11.25, 20.72], [2.5, 3.48, 20.75], [7.04, 3.48, 20.78], [4.81, 7.43, 20.72], [9.29, 7.38, 20.77], [6.96, 11.34, 20.73], [11.53, 11.27, 20.73], [6.02, 10.19, 0.85], [3.75, 11.48, 0.85], [6.06, 2.36, 0.9], [3.78, 3.65, 0.86], [12.81, 14.1, 0.88], [8.31, 3.65, 0.87], [8.31, 6.27, 0.89], [6.03, 7.58, 0.87], [1.52, 2.35, 0.87], [10.52, 7.56, 0.92], [10.54, 10.19, 0.87], [8.26, 11.49, 0.85], [3.79, 6.28, 0.84], [1.5, 7.56, 0.87], [7.17, 8.25, 3.14], [4.88, 9.54, 3.13], [9.41, 12.16, 3.14], [7.13, 13.46, 3.14], [2.65, 8.25, 3.13], [11.65, 13.45, 3.13], [9.44, 4.33, 3.14], [7.15, 5.63, 3.14], [4.9, 12.16, 3.14], [0.39, 1.7, 3.12], [11.69, 8.25, 3.14], [9.4, 9.54, 3.14], [4.92, 4.33, 3.14], [2.64, 5.62, 3.15], [8.3, 6.3, 5.42], [6.0, 7.6, 5.41], [10.55, 10.21, 5.42], [8.26, 11.51, 5.41], [3.77, 6.31, 5.41], [1.5, 7.6, 5.41], [12.8, 14.14, 5.39], [8.29, 3.68, 5.39], [6.03, 10.22, 5.41], [3.75, 11.52, 5.39], [1.53, 2.4, 5.41], [10.54, 7.6, 5.44], [6.06, 2.39, 5.41], [3.77, 3.69, 5.38], [9.44, 4.35, 7.6], [7.16, 5.66, 7.68], [11.71, 8.28, 7.82], [9.42, 9.55, 7.68], [4.91, 4.37, 7.67], [2.6, 5.67, 7.66], [2.62, 8.29, 7.72], [11.66, 13.5, 7.67], [7.18, 8.29, 7.64], [4.89, 9.58, 7.67], [4.89, 12.19, 7.68], [0.41, 1.72, 7.69], [9.39, 12.2, 7.67], [7.13, 13.5, 7.63], [12.65, 14.45, 9.92], [8.13, 3.73, 10.2], [10.53, 5.94, 9.9], [11.18, 8.46, 10.31], [8.29, 14.04, 9.79], [3.9, 3.74, 10.12], [3.8, 6.42, 10.15], [1.54, 7.48, 10.04], [8.14, 6.42, 10.04], [6.0, 7.75, 9.77], [6.03, 10.25, 10.08], [3.79, 11.51, 9.89], [10.32, 10.56, 9.88], [8.13, 11.56, 10.09], [2.11, 10.16, 12.13], [10.6, 14.23, 12.23], [11.75, 11.87, 12.16], [1.77, 5.38, 11.71], [9.12, 12.09, 12.22], [10.18, 9.58, 12.1], [11.44, 7.03, 12.2], [6.38, 12.16, 12.25], [7.5, 9.8, 12.22], [8.71, 7.29, 12.18], [9.88, 4.72, 11.75], [4.79, 9.98, 12.2], [5.96, 7.46, 12.17], [7.2, 5.06, 12.22], [3.22, 7.72, 12.21], [4.45, 5.24, 12.19], [5.58, 2.83, 12.01], [2.9, 2.96, 12.19], [3.65, 12.51, 12.0], [3.37, 9.3, 14.29], [11.96, 13.43, 14.27], [1.8, 6.99, 14.27], [2.96, 4.56, 14.23], [10.4, 11.12, 14.26], [11.58, 8.7, 14.21], [1.47, 2.29, 14.3], [7.65, 11.35, 14.33], [8.81, 8.89, 14.29], [10.02, 6.38, 14.25], [2.16, 11.8, 14.18], [6.08, 9.09, 14.27], [7.3, 6.65, 14.27], [8.5, 4.14, 14.3], [4.54, 6.83, 14.27], [5.79, 4.35, 14.27], [9.14, 13.68, 14.26], [4.22, 2.06, 14.27], [4.88, 11.58, 14.26], [2.07, 10.22, 16.38], [10.64, 14.3, 16.37], [11.8, 11.85, 16.34], [1.71, 5.47, 16.36], [9.1, 12.09, 16.28], [10.26, 9.57, 16.38], [11.45, 7.12, 16.38], [6.31, 12.26, 16.39], [7.5, 9.76, 16.38], [8.72, 7.32, 16.36], [9.9, 4.84, 16.28], [4.79, 10.0, 16.37], [5.98, 7.53, 16.39], [7.18, 5.1, 16.38], [3.24, 7.75, 16.35], [4.44, 5.22, 16.27], [5.6, 2.77, 16.38], [2.9, 2.99, 16.34], [3.59, 12.46, 16.35], [3.78, 8.87, 0.87], [6.0, 12.8, 0.88], [10.53, 12.78, 0.88], [6.03, 4.97, 0.89], [10.56, 4.95, 0.89], [8.28, 8.89, 0.88], [1.53, 4.96, 0.89], [4.9, 6.94, 3.15], [7.15, 10.86, 3.14], [11.67, 10.85, 3.15], [7.18, 3.02, 3.15], [2.63, 10.85, 3.14], [9.42, 6.94, 3.15], [2.65, 3.02, 3.14], [6.03, 5.0, 5.4], [8.29, 8.9, 5.41], [1.51, 4.99, 5.4], [10.53, 12.82, 5.41], [3.76, 8.92, 5.41], [10.56, 4.99, 5.4], [6.01, 12.84, 5.4], [7.2, 3.09, 7.68], [9.4, 6.91, 7.67], [2.69, 3.06, 7.63], [11.66, 10.89, 7.67], [4.85, 6.95, 7.69], [2.62, 10.89, 7.66], [7.14, 10.89, 7.64], [10.52, 12.92, 9.84], [5.99, 12.88, 9.86], [1.56, 2.86, 9.98], [6.0, 5.07, 9.87], [3.77, 8.96, 9.87], [8.3, 8.96, 9.86]]}, "run_times": ["search for forms and paths on the learned potential PET-MAD, 2 runs (201 atoms): 53 to 20,108 s each on 16 vCPUs (AMD EPYC, Intel Xeon 6975P-C).", "r²SCAN relaxations of forms, paths and saddles in the DFT code, 60 runs (201 atoms): 147 to 3,997 s each on 16 vCPUs (AMD EPYC, Intel Xeon, Intel Xeon 6975P-C).", "search for forms and paths on the learned potential PET-MAD, 23 runs (80 to 201 atoms): 4 to 2,717 s each on 8 vCPUs (AMD EPYC, AMD EPYC 9755, Intel Xeon).", "r²SCAN relaxations of forms, paths and saddles in the DFT code, 11 runs (201 atoms): 12 to 113 s each on one H100.", "force constants on the learned potential PET-MAD, from which DFT's optimiser starts, 6 runs (201 atoms): 79 to 133 s each on 8 vCPUs (AMD EPYC 9755).", "r²SCAN single point, with a search for lower electronic states, in the DFT code, 12 runs (201 atoms): 1,146 to 4,071 s each on 16 vCPUs (AMD EPYC, Intel Xeon, Intel Xeon 6975P-C).", "r²SCAN single point, with a search for lower electronic states, in the DFT code, 9 runs (201 to 432 atoms): 46 to 71 s each on one H100.", "PBEsol stresses of the perfect crystal, for its lattice, in the DFT code (3 atoms): 20 s on 16 vCPUs (AMD EPYC).", "PBEsol single point, with a search for lower electronic states, in the DFT code, 2 runs (201 atoms): 890 to 949 s each on 16 vCPUs (Intel Xeon).", "PBEsol single point, with a search for lower electronic states, in the DFT code, 3 runs (201 to 432 atoms): 25 to 35 s each on one H100.", "RPBE stresses of the perfect crystal, for its lattice, in the DFT code (3 atoms): 19 s on 16 vCPUs (AMD EPYC).", "RPBE single point, with a search for lower electronic states, in the DFT code, 5 runs (201 to 432 atoms): 26 to 32 s each on one H100.", "PBEsol single point, with a search for lower electronic states, in the DFT code (202 atoms): 29 s on one H200.", "RPBE single point, with a search for lower electronic states, in the DFT code (202 atoms): 35 s on one H200.", "r²SCAN relaxations of forms, paths and saddles in the DFT code, 11 runs (80 atoms): 138 to 987 s each on 8 vCPUs (AMD EPYC).", "r²SCAN single point, with a search for lower electronic states, in the DFT code, 11 runs (80 to 81 atoms): 213 to 501 s each on 8 vCPUs (AMD EPYC).", "PBEsol single point, with a search for lower electronic states, in the DFT code, 5 runs (80 to 81 atoms): 78 to 170 s each on 8 vCPUs (AMD EPYC, Intel Xeon).", "RPBE single point, with a search for lower electronic states, in the DFT code, 5 runs (80 to 81 atoms): 91 to 158 s each on 8 vCPUs (AMD EPYC).", "r²SCAN relaxation (80 atoms): 47 s on 8 vCPUs (AMD EPYC).", "rev-vdW-DF2 stresses of the perfect crystal, for its lattice, in the DFT code (3 atoms): 36 s on 16 vCPUs (Intel Xeon).", "rev-vdW-DF2 single point, with a search for lower electronic states, in the DFT code, 2 runs (80 to 81 atoms): 110 to 112 s each on 8 vCPUs (AMD EPYC).", "r²SCAN relaxation (431 atoms): 21 s on one H100.", "rev-vdW-DF2 single point, with a search for lower electronic states, in the DFT code, 2 runs (431 to 432 atoms): 30 to 34 s each on one H100."]}